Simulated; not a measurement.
{"formula": "Ta12WO33", "space_group": "C2", "property": "effective masses", "method": {"name": "r²SCAN without spin–orbit coupling or phonons, as the bare bands' conductivity masses, averaged over each edge's carriers at 300 K", "program": "The DFT code and BoltzTraP2 26.3.1", "known_error": "We have no test on bands as narrow as its holes', whose masses depend strongly on the functional, and whose real carriers often hop as small polarons, while in our tests the electrons' masses of 12 semiconductors were 8% off HSE06's."}, "notes": ["A carrier's mass is the harmonic mean over directions.", "The distance to the next band is the least at one k-point, among the states within 0.1 eV of the edge.", "A density-of-states mass gives the effective density of states at 300 K, and can lie under the conductivity mass where a band isn't parabolic.", "Values are capped at 50 mₑ. A heavier mass is only rough, and the interpolation's noise can make it far too light.", "Coordinates of k are in the reciprocal axes of the conventional cell.", "The remaining notes are on the crystal's structure and ground state.", "The gap in r²SCAN is typically 20 to 30% too narrow, by our tests."], "structure": {"cell": {"a": 22.39, "b": 3.821, "c": 17.808, "beta": 123.43}, "sites": [["Ta", "4c", 0.0348, -0.001, 0.2861], ["Ta", "4c", 0.0831, 0.0014, 0.6192], ["Ta", "4c", 0.1306, 0.4962, 0.2325], ["Ta", "4c", 0.1339, 0.0076, 0.9549], ["Ta", "4c", 0.2015, 1, 0.5261], ["Ta", "4c", 0.2473, 0.5043, 0.1374], ["W", "2a", 0, 0.7537, 0], ["O", "2b", 0, 0.0017, 0.5], ["O", "4c", 0.0242, 1, 0.6737], ["O", "4c", 0.0341, 0.4984, 0.0986], ["O", "4c", 0.0492, 0.0017, 0.8442], ["O", "4c", 0.0504, 0.4991, 0.2696], ["O", "4c", 0.0721, 0.0049, 0.0132], ["O", "4c", 0.0899, 0.5013, 0.631], ["O", "4c", 0.1058, 0.9982, 0.2309], ["O", "4c", 0.1224, -0.0005, 0.4029], ["O", "4c", 0.1473, 1.0006, 0.5739], ["O", "4c", 0.1493, 0.5053, 0.9905], ["O", "4c", 0.1751, 0.0027, 0.7498], ["O", "4c", 0.1788, 0.5026, 0.1752], ["O", "4c", 0.197, 0.0043, 0.9183], ["O", "4c", 0.2075, 0.4991, 0.3493], ["O", "4c", 0.2218, 0.4998, 0.5188], ["O", "4c", 0.2233, 0.0045, 0.1014]], "relaxed_in": "r²SCAN", "starting_structure": "a guess, made by putting other elements into another crystal's structure, and relaxing or resizing it with learned potentials"}, "values": {"electron_mass_mₑ": 0.8, "electron_masses_by_direction_mₑ": {"along b": 0.43, "at 9° from the normal to the ab plane": 1.1, "at 9° from a": 1.9}, "electron_density_of_states_mass_mₑ": 0.87, "effective_density_of_conduction_states_at_300_K_per_cm3": 2e+19, "conduction_bottom_at": "Γ", "distance_to_the_next_conduction_band_eV": 0.11, "hole_mass_mₑ": 12, "hole_masses_by_direction_mₑ": {"along b": 4.1, "at 2° from the normal to the ab plane": "over 50", "at 2° from a": "over 50"}, "hole_density_of_states_mass_mₑ": 8.2, "effective_density_of_valence_states_at_300_K_per_cm3": 5.9e+20, "valence_top_at": "zone-boundary point k = (0.5, 0.5, 0)", "distance_to_the_next_valence_band_eV": 0.23}, "ground_state": {"method": "r²SCAN", "program": "dft", "energy_above_hull_meV_per_atom": 0, "magnetic_order": "none"}, "notes_on_the_results": {"notes": ["Holes, whose edge lies at the zone-boundary point k = (0.5, 0.5, 0): 4.11 mₑ along b, 18000 at 2° from the normal to the ab plane and over 96000 at 2° from a, with a harmonic mean of 12.3. Their density-of-states mass, with all bands and valleys, is 8.21 mₑ. At the edge's own wavevector, the next band lies 0.32 eV lower. Among the states within 0.1 eV of the edge, that vertical distance falls to about 0.23 eV."]}, "run_times": {"this_property": ["r²SCAN single point with band energies, 6 runs (46 atoms, 24 k-points): from 18 s (bands at 1 k-point) to 3.6 min (bands at 320 k-points) on 16 vCPUs (AMD EPYC), summing to 12 min.", "BoltzTraP2, band interpolation and Boltzmann transport (46 atoms, 7 bands, 402 irreducible k-points): 4 s on 4 vCPUs (AMD EPYC).", "Together these used 3.3 vCPU-hours."]}}